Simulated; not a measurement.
{"reaction": "BCl3 + GeH2 → BCl2GeH2Cl", "what": "Insertion in the gas: GeH2 inserts into the B–Cl bond.", "about": "One reaction of two uncharged molecules in the gas. The first is a precursor for atomic layer or chemical vapour deposition, a fragment of one or the product of its earlier exchanges, and the other a co-reactant, etchant, by-product or radical that it may meet. Such reactions run where doses overlap, and are only analogues of those on a surface. The reaction was listed by rule, so the same pair may react faster in another way, and its molecules may never have been made. Each is taken as a monomer, though some, such as BH3 and many of Al's, dimerise. Formulas show which atoms are joined, and no multiple bonds.", "method": {"program": "PySCF 2.15.1, in Gaussian basis sets with density fitting. Elements beyond Kr have scalar-relativistic core potentials, and lighter ones no relativity.", "search": "The learned potential OrbMol-v2 searched each molecule's shapes, conformers and spins. It sought the path from random guesses with the bonds half made, and by drawing the free molecules together, and followed each saddle down on both sides. Isomers of one complex are taken to interconvert freely.", "structures": "The lowest few forms of each molecule and the lowest path's saddles were relaxed in ωB97X-D3(BJ), in def2-TZVP with def2-SVP on C and H. So were that path's intermediates, and the reactants' complex and the deepest one where the potential binds them by over 34 kJ/mol, in one whole spin. That functional also gave the harmonic vibrations (by finite differences), the dipoles, the Mayer bond orders and the Hirshfeld charges, whose free atoms are spherical, spin-restricted Hartree–Fock ones.", "energies": "Single points on those structures in def2-TZVPD, with no counterpoise correction. ωB97M-V is the main method, and each molecule has the spin that is lowest in it. Open shells are unrestricted, and so is a singlet saddle, pair's complex or molecule with a partly filled d shell, where ωB97X-D3(BJ) finds that lower. Those states were tested for stability only in that functional, from which the others start. The d⁰ molecules of Cr, Ru and Os were tested too, unless a doubt says otherwise, but are taken as open shells only where all four functionals prefer that by 8 kJ/mol or more, since exact exchange favours it. Other singlet molecules are restricted and untested. r²SCAN has no exact exchange, and usually puts barriers too low. Spin–orbit coupling is left out, but for the levels of free O, OH and halogen atoms, which are from separate first-order PBE0 runs in our DFT code.", "CCSD(T)": "On restricted Hartree–Fock orbitals with a frozen core, in def2-TZVPP, plus MP2's change on going to def2-QZVPP. It isn't extrapolated to a complete basis. Transition metals' outer s and p shells, and the d shells of Ga to Br and In to I, are correlated in these valence bases with no counterpoise correction, which overbinds their saddles and complexes (by up to 26 kJ/mol, or 39%, in a few tests in MP2).", "thermal_terms": "Ideal gases at 1 bar, of rigid rotors with unscaled harmonic vibrations, each in one conformer. The entropy of modes under about 100 cm⁻¹ is damped by Grimme's formula. All the methods share these terms.", "rates": "Transition-state theory from the free reactants over each saddle, with Eckart's tunnelling. That is in series with their meeting, as hard spheres 5 Å across, and with the products' parting, by detailed balance with such a meeting (or for a single product, with its falling apart at kT/h). They're forward rates, in the limit of high pressure, with any complex in a steady state. An error of 10 kJ/mol changes one eightfold at 300 °C. The shared entropies' error can be tenfold too, and isn't in the spread."}, "known_errors": ["Against measurements on small molecules, ωB97M-V missed three of our five marks. Its reaction enthalpies are off by 7 kJ/mol on average (8%) in 27 cases with no transition metal, which passed, and by 20 (24%) in 14 with one, which missed. Its 16 rates of abstraction are off threefold on average, which passed. Its 12 other rates are off twentyfold, and their changes between like cases by 106%, which missed. The worst are its only two of transition metals: Ti(NMe2)4 with NH3 is ten million times too slow, for no known reason, and Fe(CO)4 with H2, which changes spin, 20,000 times too fast. Its 20 activation energies are off by 7 kJ/mol (42%), which missed. In that order CCSD(T), which lacks that Ti case, is off by 6%, 16%, elevenfold, eightfold and 21%. Four more cases have no calculated rate. Nearly all the rates are of silanes and germanes, and none is of Mo, W, Ru, Rh or Ir, nor of an exchange between centres, a silylation, an addition to an oxo or a transfer of O.", "In 47 random cases with a rate, most of them small, a separate search from other random starts gave one over ten times higher in 1 (2%), by 300,000 times, and over ten times lower in 2.", "DFT refines only the potential's lowest saddle for a stage, unless that fails. "], "molecules": {"BCl3": {"spin": "singlet", "reacting_bonds": ["B–Cl 1.74 Å, order 1.33"], "charges_e": ["B +0.16"], "dipole_D": 0.0, "symmetry_number": 6}, "GeH2": {"spin": "singlet", "dipole_D": 0.05, "symmetry_number": 2}, "BCl2GeH2Cl": {"spin": "singlet", "reacting_bonds": ["B–Ge 2.06 Å, order 0.93", "Ge–Cl 2.15 Å, order 1.01"], "charges_e": ["B +0.08", "Ge +0.27"], "dipole_D": 1.81, "symmetry_number": 1}}, "the_parted_bond_in_the_product": "B–Cl 3.43 Å, order 0.03", "reaction_enthalpy_at_298_K_kJ_mol": {"ωB97M-V": -138.5, "PW6B95-D3(BJ)": -142.2, "PBE0-D3(BJ)": -157.0, "r²SCAN-D4": -159.9, "CCSD(T)": -150.7, "range": "21.4 kJ/mol, 14% of their mean size", "signs": "agree"}, "of_which_zero_point_kJ_mol": 14.1, "reaction_entropy_at_298_K_J_mol_K": -139.4, "ωB97M-V_reaction_free_energy_at_1_bar_kJ_mol": {"100 °C": -85.9, "200 °C": -71.2, "300 °C": -56.6, "400 °C": -42.0}, "paths": [{"whole_spin": "singlet", "tries": 192, "path": "The lowest that one search found. A lower one may exist.", "another_search": "Those tries were in two searches, and the other's path is 2.0 powers of ten slower at 300 °C in ωB97M-V.", "stages": [{"no_barrier": "On the potential the free reactants can fall together into the product with no barrier. ωB97X-D3(BJ) single points at 20 places on that approach, from +0 to -177 kJ/mol over those molecules in their lowest spins, show none over 4 kJ/mol, though one between two of them wouldn't show, and that functional and basis tend to bind more than ωB97M-V does."}]}], "rates": {"caution": "Some of these results are doubtful; see the notes after them.", "no_saddle": "The methods enter only by the reaction's free energy, so their agreement says nothing of the rate's error.", "°C": [100, 200, 300, 400], "log10_rate_constant_cm3_per_molecule_and_s": {"hard spheres": [-9.5, -9.4, -9.4, -9.4]}, "ωB97M-V_log10_chance_per_collision": [0.0, 0.0, 0.0, 0.0], "ωB97M-V_limited_at_300_°C_by": "the reactants' meeting, so this is only a ceiling, and the need to line up can make the real rate far lower", "notes_on_the_results": {"caution": ["The other search's path has a saddle, whose enthalpy in ωB97M-V is -20 kJ/mol over the free reactants, and gives a log10 rate constant of -11.4 at 300 °C. The path here may go through as narrow a pass, whose entropy its ceiling leaves out, so the real rate may be as low as that."]}}, "doubts": ["A single product has to lose its energy in collisions, so at a reactor's low pressure the rate can be far lower, or the product may fall apart in another way.", "Some of these results are doubtful; see the notes after them."], "notes_on_the_results": {"doubts": ["The other search's path has a saddle, whose enthalpy in ωB97M-V is -20 kJ/mol over the free reactants, and gives a log10 rate constant of -11.4 at 300 °C. The path here may go through as narrow a pass, whose entropy its ceiling leaves out, so the real rate may be as low as that."]}, "run_times": ["search over shapes, conformers and spins, with the learned potential OrbMol-v2, 3 runs (3 to 7 atoms): 9 to 22 s each on 4 vCPUs (AMD EPYC, Intel Xeon).", "ωB97X-D3(BJ) relaxations and vibrations, and single points in four functionals, in PySCF, 2 runs (3 to 4 atoms): 19 to 66 s each on 4 vCPUs (AMD EPYC).", "ωB97X-D3(BJ) relaxations and vibrations, and single points in four functionals, in PySCF (7 atoms): 200 s on 8 vCPUs (AMD EPYC).", "search for a reaction's path, with the learned potential OrbMol-v2, 2 runs (7 atoms): 158 to 240 s each on 16 vCPUs (AMD EPYC).", "ωB97X-D3(BJ) saddle search and vibrations, and single points in four functionals, in PySCF (7 atoms): 673 s on 8 vCPUs (AMD EPYC).", "ωB97X-D3(BJ) relaxation of a complex, its vibrations, and single points in four functionals, in PySCF, 2 runs (7 atoms): 198 to 229 s each on 8 vCPUs (AMD EPYC).", "CCSD(T) in a triple-zeta basis, and MP2 in that and a quadruple-zeta one, in PySCF, 2 runs (7 atoms): 335 to 381 s each on 8 vCPUs (AMD EPYC).", "ωB97X-D3(BJ) single points along a path, in PySCF (7 atoms): 213 s on 8 vCPUs (AMD EPYC).", "CCSD(T) in a triple-zeta basis, and MP2 in that and a quadruple-zeta one, in PySCF, 2 runs (3 to 4 atoms): 7 to 63 s each on 4 vCPUs (AMD EPYC)."]}